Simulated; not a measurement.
{"series": "Core-level shifts of Au in 4H-SiC", "what_changes": "its site, its partner and the charge", "about": "These values are gathered from the members' own records, and the series may have further members that aren't given here. A pair of members is compared in the methods that have both. The methods disagree on it if two put it in opposite orders, each by more than any stated margin, and it's otherwise too close to tell if one is within that margin. Signs are counted likewise. A percentage is null where the mean size is within the margin. Agreement between methods doesn't show that they're right.", "quantities": [{"quantity": "its Au 4f shift, against the line of Au_Si(-3) in the same crystal, in eV", "methods_and_checks": ["Each is a ΔSCF shift in VASP, with a whole core hole, on r²SCAN's structure in a cell of 160 sites, and is positive for a higher binding energy. A small v is a vacancy. This method missed its lab check: r²SCAN's shifts of hosts' atoms were a mean 56% off those measured for the same bonds at surfaces, at interfaces and in films, mostly too large at charged defects and too small at neutral ones, and its shifts of guests were 89% off. That of Si–H in silicon had the wrong sign, and no metal's line was checked. Au's PAW file holds its 5s and 5p shells frozen. It wasn't tested, but in our tests on gas molecules such files made W's and Pt's 4f shifts 31 and 4% larger than all-electron ΔSCF's in PySCF."], "members": [{"member": "Au_i(+1)", "note": "The Au has 4 C at 2.05 to 2.44 Å and 1 Si at 2.27 Å. The site of Si that holds Au is of kind 2 of 2, which has 4 C at 1.89 to 1.90 Å in the perfect crystal. The added Au has taken a site of Si, and the atom between the sites is the Si that it ousted.", "r²SCAN": 2.85, "HSE06": 2.89, "PBEsol": 2.67}, {"member": "Au_i(-1)", "note": "The Au has 4 C at 2.05 to 2.49 Å and 1 Si at 2.27 Å. The site of Si that holds Au is of kind 1 of 2, which has 4 C at 1.88 to 1.89 Å in the perfect crystal. The added Au has taken a site of Si, and the atom between the sites is the Si that it ousted.", "r²SCAN": 2.15, "HSE06": 2.18, "PBEsol": 1.98}], "agreement": {"margin": 0.1, "all methods": {"on_each_member's_sign": {"agree": 2, "disagree": 0}, "on_each_pair's_order": {"agree": 1, "disagree": 0}}, "HSE06 against r²SCAN": {"on_each_member's_sign": {"agree": 2, "disagree": 0}, "on_each_pair's_order": {"agree": 1, "disagree": 0}, "mean_difference": 0.035, "mean_absolute_difference_as_percent_of_the_mean_size": 1.4, "mean_absolute_difference_in_changes_between_members_as_percent_of_their_mean_size": 1.4}, "PBEsol against r²SCAN": {"on_each_member's_sign": {"agree": 2, "disagree": 0}, "on_each_pair's_order": {"agree": 1, "disagree": 0}, "mean_difference": -0.175, "mean_absolute_difference_as_percent_of_the_mean_size": 7.0, "mean_absolute_difference_in_changes_between_members_as_percent_of_their_mean_size": 1.4}}}]}